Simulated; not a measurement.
{"property": "nucleation of a metal on a surface: a small cluster, flat against heaped", "metal": "Sn", "atoms": 6, "substrate": "Mo(110)", "series": ["Sn clusters on Mo(110), by the number of atoms", "Clusters of 6 atoms on Mo(110), by the metal", "Clusters of 6 Sn atoms, by the substrate"], "slab": "The slab was cut from the bulk crystal, and its lowest 48 atoms are held. Its cell has 96 atoms.", "method": "Plane-wave PAW DFT, with a dipole correction, a 3×3 k-mesh and 0.15 eV of Gaussian smearing, from which the energies are extrapolated to none. r²SCAN+rVV10 (cutoff 450 eV) chose the structures. RPBE (420 eV) and PBEsol (420 eV) relaxed those again wherever they give a value, with no wider search. Each of these has its own lattice constant. In the DFT code each final energy had a search for lower electronic states with collinear spins, which doesn't try every magnetic order. There is no spin–orbit, zero-point or thermal term, and no vibrations were calculated. The free atom is in each method's lowest state, which needn't be the real atom's.", "search": "The learned potentials PET-MAD-S v1.6.0 and PET-OMat-S v1.0.0 (with D3) relaxed 200 random, grown and altered starts, and any that split or came within 4.3 Å of its periodic image was dropped. r²SCAN+rVV10 at 450 eV on a 2×2 k-mesh shifted off Γ began to relax 20 of their low structures, and went on with 8, of which 3 had the full settings. A potential also chose some of the relaxations' steps, but every structure here ends on DFT's own forces (at most 0.06 eV/Å, or 0.08 in the other relaxed methods).", "definitions": "A cluster is heaped if an atom sits on top of others, or stands over 1.2 Å above one and clearly further from the slab, so an upright one counts. Any other is called flat, and can be tilted, puckered or even three-dimensional. Either may be a saddle. One under which a bond of the slab has parted counts apart, as reacted. Reactions, alloying and defects weren't searched for. But for their difference, the energies are of the lower of flat and heaped, and a positive binding is a gain.", "known_errors": "This method missed our own marks against measurements. In r²SCAN+rVV10, dimers' binding on metals had a median error of 47% (0.09 eV; always guessing the measured median gives 34%), too strong in 6 of 14, with the right sign in 10 of 11 changes over 0.1 eV. Lone atoms' binding, nearly all on metals, had a median error of 26% (0.53 eV; always guessing the measured median gives 15%), too strong in 21 of 26, with the right sign in 48 of 62 changes over 0.1 eV. Whether the flat cluster of six is the lower gave the observed wetting in 50 of 59 pairs, and wrongly said 'wets' in 9 and 'does not wet' in 0, while guessing that metals alone are wetted gets 50. No nitride, silica or passivated face was among these. A search of twice the effort from another seed, on 25 random pairs of this sort, ended over 0.1 eV lower for 8 of 129 structures and as much higher for 1 (by at most 1.2 eV, or 11% of that one's binding against free atoms). It found 6 forms that the first hadn't, and missed 3. With a denser mesh (and a metal one layer thicker) or a wider sheet, the binding per atom of 12 clusters of four against free atoms moved by at most 0.09 eV (2%). Heaped less flat moved by at most 0.11 eV (10% of its mean size), but for one case whose new search missed the lowest heap, by 2.0 eV.", "doubts": ["Some of these results are doubtful; see the notes after them."], "energies_eV": {"heaped less flat, for the whole cluster (positive if flat is lower)": {"r²SCAN+rVV10": 1.22, "RPBE": 1.05, "PBEsol": 1.19}, "binding per atom, against lone adatoms": {"r²SCAN+rVV10": 0.07, "RPBE": 0.04, "PBEsol": 0.1}, "binding of the last atom, against a lone adatom": {"r²SCAN+rVV10": -0.06, "RPBE": -0.05, "PBEsol": 0.01}, "binding per atom, against free atoms": {"r²SCAN+rVV10": 4.72, "RPBE": 3.91, "PBEsol": 4.82}, "binding against two clusters, of 4 and 2 atoms": {"r²SCAN+rVV10": -0.3, "RPBE": -0.26, "PBEsol": -0.17}, "binding against two clusters, of 3 and 3 atoms": {"r²SCAN+rVV10": -0.28, "RPBE": -0.25, "PBEsol": -0.17}}, "agreement_on_the_sign": {"heaped less flat, for the whole cluster (positive if flat is lower)": "all 3 methods agree", "binding per atom, against lone adatoms": "too close to tell, as a value is within 0.04 eV of zero"}, "structures_in_r²SCAN+rVV10": {"surface_cell_ang": [[10.89, -7.7], [7.26, 10.27]], "flat": {"shape": "planar", "raised_atoms": 0, "distances_between_neighbours_ang": [2.97, 3.03, 3.04, 3.04, 3.24, 3.27, 3.28], "each_atom's_nearest_in_the_slab_ang": ["Mo 2.74, Mo 2.84, Mo 3.07", "Mo 2.75, Mo 3.00", "Mo 2.83, Mo 2.86, Mo 3.13", "Mo 2.87, Mo 2.88, Mo 3.05", "Mo 2.86, Mo 2.94, Mo 3.00", "Mo 2.77, Mo 2.90, Mo 3.18"], "heights_over_the_clean_slab's_highest_atom_but_H_ang": [2.27, 2.4, 2.38, 2.4, 2.4, 2.34], "largest_move_of_a_slab_atom_but_H_ang": 0.11, "bader_charge_e": -0.39, "atoms'_Hirshfeld_moments_muB": [0.0, 0.0, 0.0, 0.0, 0.0, 0.0], "moment_of_the_cell_muB": 0.0, "work_function_eV": 4.73, "binding_within_the_cluster_lifted_off_and_frozen_eV": 11.52, "binding_of_that_frozen_cluster_to_the_slab_eV": 16.79, "distance_to_its_periodic_image_ang": 6.4, "atoms_from_its_middle_ang": ["Sn -2.71 3.39 -0.09", "Sn 0.23 3.73 0.03", "Sn 1.18 0.84 0.01", "Sn -1.00 -1.56 0.04", "Sn 2.26 -2.00 0.04", "Sn 0.04 -4.40 -0.03"], "nearest_slab_atoms_ang": ["Mo -3.50 2.07 -2.37", "Mo 1.08 4.78 -2.37", "Mo -0.79 -5.60 -2.38", "Mo 1.99 2.21 -2.33", "Mo -1.62 4.76 -2.33", "Mo 1.05 -2.99 -2.35", "Mo 0.15 -0.41 -2.35", "Mo -1.69 -3.04 -2.33", "Mo 2.90 -0.36 -2.31", "Mo 3.81 -2.98 -2.33", "Mo -0.79 2.11 -2.27", "Mo -2.58 -0.45 -2.33", "Mo -4.38 4.72 -2.30", "Mo 1.98 -5.54 -2.31"]}, "heaped": {"shape": "three-dimensional", "raised_atoms": 1, "distances_between_neighbours_ang": [2.93, 2.94, 2.97, 3.09, 3.13, 3.15, 3.22, 3.23, 3.24], "each_atom's_nearest_in_the_slab_ang": ["Mo 4.36", "Mo 2.80, Mo 2.92, Mo 3.13", "Mo 2.67, Mo 3.01", "Mo 2.83, Mo 2.84, Mo 3.05", "Mo 2.66", "Mo 2.74, Mo 2.88, Mo 3.00"], "heights_over_the_clean_slab's_highest_atom_but_H_ang": [4.46, 2.43, 2.36, 2.36, 2.35, 2.29], "largest_move_of_a_slab_atom_but_H_ang": 0.12, "bader_charge_e": -0.44, "atoms'_Hirshfeld_moments_muB": [0.0, 0.0, 0.0, 0.0, 0.0, 0.0], "moment_of_the_cell_muB": 0.0, "work_function_eV": 4.45, "binding_within_the_cluster_lifted_off_and_frozen_eV": 12.78, "binding_of_that_frozen_cluster_to_the_slab_eV": 14.31, "distance_to_its_periodic_image_ang": 6.4, "atoms_from_its_middle_ang": ["Sn 0.76 -0.18 1.75", "Sn -1.13 1.27 -0.28", "Sn -0.39 -1.87 -0.35", "Sn 2.75 -1.65 -0.35", "Sn 2.09 1.37 -0.36", "Sn -4.09 1.05 -0.42"], "nearest_slab_atoms_ang": ["Mo 2.59 2.41 -2.75", "Mo -1.13 -2.83 -2.73", "Mo -4.74 -0.29 -2.72", "Mo -0.13 2.38 -2.64", "Mo 1.60 -2.83 -2.65", "Mo 3.49 -0.17 -2.66", "Mo -2.85 2.40 -2.63", "Mo -2.02 -0.26 -2.60", "Mo -5.62 2.36 -2.65", "Mo 0.73 -0.21 -2.61", "Mo 4.39 -2.80 -2.64"]}}, "lone_adatom": {"binding_against_the_free_atom_eV": {"r²SCAN+rVV10": 4.65, "RPBE": 3.86, "PBEsol": 4.72}, "in_r²SCAN+rVV10": {"each_atom's_nearest_in_the_slab_ang": ["Mo 2.73, Mo 2.73, Mo 3.06, Mo 3.07"], "heights_over_the_clean_slab's_highest_atom_but_H_ang": [2.18], "largest_move_of_a_slab_atom_but_H_ang": 0.08, "bader_charge_e": -0.14, "atoms'_Hirshfeld_moments_muB": [0.0], "moment_of_the_cell_muB": 0.0, "work_function_eV": 4.75}}, "free_atom's_unpaired_electrons": {"r²SCAN+rVV10": 2.0, "RPBE": 2.0, "PBEsol": 2.0}, "clean_slab_in_r²SCAN+rVV10": {"work_function_eV": 4.75}, "other_runs": "Those of the lone adatom, the clean slab and the other references are in this pair's record of two atoms, and each smaller cluster's in its own.", "notes_on_the_results": {"doubts": ["With 6 Sn a learned potential gave a lower structure that came too near its periodic image, such as an endless chain, so a larger cell may hold a lower and longer shape.", "The program questioned the state or energy of the free atom in PBEsol (fractionally_occupied_shell)."]}, "run_times": ["search for a cluster's structures on the learned potential PET-MAD-S v1.6.0 (102 atoms): 334 s on 8 vCPUs (Intel Xeon).", "search for a cluster's structures on the learned potential PET-OMat-S v1.0.0 (102 atoms): 200 s on 8 vCPUs (Intel Xeon).", "r²SCAN+rVV10 points of a first look at a cluster (first steps chosen on PET-MAD-S v1.6.0, corrected to them), in the DFT code, 12 runs (102 atoms): 140 to 181 s each on 8 vCPUs (AMD EPYC).", "r²SCAN+rVV10 points of a first look at a cluster (first steps chosen on PET-OMat-S v1.0.0, corrected to them), in the DFT code, 8 runs (102 atoms): 139 to 164 s each on 8 vCPUs (AMD EPYC).", "r²SCAN+rVV10 points that relax a cluster (first steps chosen on PET-MAD-S v1.6.0, corrected to them), in the DFT code, 3 runs (102 atoms): 86 to 92 s each on 8 vCPUs (AMD EPYC).", "r²SCAN+rVV10 points that relax a cluster, with the search for lower states (first steps chosen on PET-MAD-S v1.6.0, corrected to them), in the DFT code, 2 runs (102 atoms): 395 to 612 s each on 32 vCPUs (AMD EPYC).", "r²SCAN+rVV10 points that relax a cluster, with the search for lower states (first steps chosen on PET-OMat-S v1.0.0, corrected to them), in the DFT code (102 atoms): 386 s on 32 vCPUs (AMD EPYC).", "RPBE points that relax a cluster, with the search for lower states (first steps chosen on PET-MAD-S v1.6.0, corrected to them), in the DFT code (102 atoms): 245 s on 32 vCPUs (AMD EPYC).", "PBEsol points that relax a cluster, with the search for lower states (first steps chosen on PET-MAD-S v1.6.0, corrected to them), in the DFT code (102 atoms): 188 s on 32 vCPUs (AMD EPYC).", "r²SCAN+rVV10 single points of a cluster lifted off its slab, with the search for lower states, in the DFT code, 2 runs (6 atoms): 62 to 77 s each on 8 vCPUs (AMD EPYC).", "RPBE points that relax a cluster, with the search for lower states (first steps chosen on PET-OMat-S v1.0.0, corrected to them), in the DFT code (102 atoms): 195 s on 32 vCPUs (AMD EPYC).", "PBEsol points that relax a cluster, with the search for lower states (first steps chosen on PET-OMat-S v1.0.0, corrected to them), in the DFT code (102 atoms): 180 s on 32 vCPUs (AMD EPYC)."]}